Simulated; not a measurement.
{"series": "Wet etching by H₂O₂ with F⁻, as an oxidant, with 3 further water molecules: Si–CH₃, with OH or OSiH₃ on the centre", "what_changes": "the number of OSiH₃ groups on the centre", "about": "These values are gathered from the members' own records, and the series may have further members that aren't given here. A pair of members is compared in the methods that have both. The methods disagree on it if two put it in opposite orders, each by more than any stated margin, and it's otherwise too close to tell if one is within that margin. Signs are counted likewise. A percentage is null where the mean size is within the margin. Agreement between methods doesn't show that they're right.", "quantities": [{"quantity": "the free-energy barrier at 25 °C, in kJ/mol, as the largest rise from the separate reactants, their complex or an intermediate", "methods_and_checks": ["Each cluster is a free molecule, whose name gives the bond that breaks after a dash, or as atoms 1 and 2 of its SMILES, and one step's rate isn't a film's etch rate. The functionals' values are def2-TZVPD single points by PySCF 2.15.1, in SMD water unless another continuum is named, on B3LYP-D4's structures, which a learned potential proposed, and with B3LYP-D4's vibrations. Any CCSD(T) is Psi4 1.11's DLPNO, with MP2's correction to the basis limit and ωB97M-V's solvation. The separate reactants are the cluster alone, and the etchant with its waters, each at 1 mol/L but for water, which is pure. Every method's barrier is along the path whose top is the lowest found by ωB97M-V, though it may start from a minimum beside that path, and every method's highest free energy is on that same path, which needn't be the lowest by the other methods. These calculations missed their check against measurements. ωB97M-V's barriers are 13 kJ/mol (17%) off on average for molecules in water, and order 49 of 53 clearly different pairs rightly, but its differences are about as far off as the measured ones are large. Against films' etch rates it's 27 kJ/mol (30%) off for Si, Ge and their compounds, and 44 (54%) too low for metals' oxides. It orders only 24 of 35 clear pairs of films rightly, and wrongly makes nitride faster than silica in dilute HF, and Ge slower than Si in H₂O₂.", "In our oxidations by peroxides, ωB97M-V is on average 14 kJ/mol (about 12% of the barrier) above CCSD(T) at 100 highest saddles whose O–O is over 1.7 Å, by up to 49, but on average level with it at 292 shorter ones. So a barrier with a long O–O is probably too high, and its choice between two mechanisms with unlike O–O lengths is unreliable.", "The products' complex is the lowest oxidised form that was found, which may lie further steps beyond the last saddle.", "The etchant's parts start together, and the cost of bringing them together from a dilute bath is left out."], "members": [{"member": "Si(OH)₃–CH₃", "note": "Oxidation in several steps. Its zero leaves out the coming together of F⁻ and H₂O₂ from a dilute bath, whose free energy is −6 kJ/mol by ωB97M-V at 1 mol/L, from three waters round each.", "ωB97M-V": 183.5, "PBE0-D3(BJ)": 159.6, "r²SCAN-D4": 117.3, "LC-ωPBE-D3(BJ)": 211.8, "CCSD(T)": 165.9, "ωB97M-V in C-PCM": 166.7}, {"member": "Si(OSiH₃)(OH)₂–CH₃", "note": "Oxidation in several steps. Its zero leaves out the coming together of F⁻ and H₂O₂ from a dilute bath, whose free energy is −6 kJ/mol by ωB97M-V at 1 mol/L, from three waters round each.", "ωB97M-V": 176.3, "PBE0-D3(BJ)": 157.0, "r²SCAN-D4": 117.9, "LC-ωPBE-D3(BJ)": 197.3, "ωB97M-V in C-PCM": 171.0}, {"member": "Si(OSiH₃)₂(OH)–CH₃", "note": "Oxidation in several steps. Its zero leaves out the coming together of F⁻ and H₂O₂ from a dilute bath, whose free energy is −6 kJ/mol by ωB97M-V at 1 mol/L, from three waters round each.", "ωB97M-V": 179.4, "PBE0-D3(BJ)": 160.2, "r²SCAN-D4": 118.8, "LC-ωPBE-D3(BJ)": 208.0, "ωB97M-V in C-PCM": 170.5}, {"member": "Si(OSiH₃)₃–CH₃", "note": "Oxidation in several steps. Its zero leaves out the coming together of F⁻ and H₂O₂ from a dilute bath, whose free energy is −6 kJ/mol by ωB97M-V at 1 mol/L, from three waters round each.", "ωB97M-V": 174.7, "PBE0-D3(BJ)": 156.6, "r²SCAN-D4": 114.4, "LC-ωPBE-D3(BJ)": 198.6, "ωB97M-V in C-PCM": 171.4}], "agreement": {"margin": 4.0, "all methods": {"on_each_member's_sign": {"agree": 4, "disagree": 0}, "on_each_pair's_order": {"agree": 0, "disagree": 2, "too_close_to_tell": 4}}, "PBE0-D3(BJ) against ωB97M-V": {"on_each_member's_sign": {"agree": 4, "disagree": 0}, "on_each_pair's_order": {"agree": 0, "disagree": 0, "too_close_to_tell": 6}, "mean_difference": -20.1, "mean_absolute_difference_as_percent_of_the_mean_size": 11.3, "mean_absolute_difference_in_changes_between_members_as_percent_of_their_mean_size": 59.3}, "r²SCAN-D4 against ωB97M-V": {"on_each_member's_sign": {"agree": 4, "disagree": 0}, "on_each_pair's_order": {"agree": 1, "disagree": 0, "too_close_to_tell": 5}, "mean_difference": -61.4, "mean_absolute_difference_as_percent_of_the_mean_size": 34.4, "mean_absolute_difference_in_changes_between_members_as_percent_of_their_mean_size": 80.3}, "LC-ωPBE-D3(BJ) against ωB97M-V": {"on_each_member's_sign": {"agree": 4, "disagree": 0}, "on_each_pair's_order": {"agree": 3, "disagree": 0, "too_close_to_tell": 3}, "mean_difference": 25.5, "mean_absolute_difference_as_percent_of_the_mean_size": 14.3, "mean_absolute_difference_in_changes_between_members_as_percent_of_their_mean_size": 92.2}, "ωB97M-V in C-PCM against ωB97M-V": {"on_each_member's_sign": {"agree": 4, "disagree": 0}, "on_each_pair's_order": {"agree": 0, "disagree": 2, "too_close_to_tell": 4}, "mean_difference": -8.58, "mean_absolute_difference_as_percent_of_the_mean_size": 4.8, "mean_absolute_difference_in_changes_between_members_as_percent_of_their_mean_size": 149.5}}}, {"quantity": "the path's highest free energy above the separate reactants at 25 °C, in kJ/mol", "methods_and_checks": ["Each cluster is a free molecule, whose name gives the bond that breaks after a dash, or as atoms 1 and 2 of its SMILES, and one step's rate isn't a film's etch rate. The functionals' values are def2-TZVPD single points by PySCF 2.15.1, in SMD water unless another continuum is named, on B3LYP-D4's structures, which a learned potential proposed, and with B3LYP-D4's vibrations. Any CCSD(T) is Psi4 1.11's DLPNO, with MP2's correction to the basis limit and ωB97M-V's solvation. The separate reactants are the cluster alone, and the etchant with its waters, each at 1 mol/L but for water, which is pure. Every method's barrier is along the path whose top is the lowest found by ωB97M-V, though it may start from a minimum beside that path, and every method's highest free energy is on that same path, which needn't be the lowest by the other methods. These calculations missed their check against measurements. ωB97M-V's barriers are 13 kJ/mol (17%) off on average for molecules in water, and order 49 of 53 clearly different pairs rightly, but its differences are about as far off as the measured ones are large. Against films' etch rates it's 27 kJ/mol (30%) off for Si, Ge and their compounds, and 44 (54%) too low for metals' oxides. It orders only 24 of 35 clear pairs of films rightly, and wrongly makes nitride faster than silica in dilute HF, and Ge slower than Si in H₂O₂.", "In our oxidations by peroxides, ωB97M-V is on average 14 kJ/mol (about 12% of the barrier) above CCSD(T) at 100 highest saddles whose O–O is over 1.7 Å, by up to 49, but on average level with it at 292 shorter ones. So a barrier with a long O–O is probably too high, and its choice between two mechanisms with unlike O–O lengths is unreliable.", "The products' complex is the lowest oxidised form that was found, which may lie further steps beyond the last saddle.", "The etchant's parts start together, and the cost of bringing them together from a dilute bath is left out."], "members": [{"member": "Si(OH)₃–CH₃", "ωB97M-V": 183.5, "PBE0-D3(BJ)": 159.6, "r²SCAN-D4": 117.3, "LC-ωPBE-D3(BJ)": 211.8, "CCSD(T)": 165.9, "ωB97M-V in C-PCM": 166.7}, {"member": "Si(OSiH₃)(OH)₂–CH₃", "ωB97M-V": 176.3, "PBE0-D3(BJ)": 157.0, "r²SCAN-D4": 117.9, "LC-ωPBE-D3(BJ)": 197.3, "ωB97M-V in C-PCM": 171.0}, {"member": "Si(OSiH₃)₂(OH)–CH₃", "ωB97M-V": 179.4, "PBE0-D3(BJ)": 160.2, "r²SCAN-D4": 118.8, "LC-ωPBE-D3(BJ)": 208.0, "ωB97M-V in C-PCM": 170.5}, {"member": "Si(OSiH₃)₃–CH₃", "ωB97M-V": 174.7, "PBE0-D3(BJ)": 156.6, "r²SCAN-D4": 114.4, "LC-ωPBE-D3(BJ)": 198.6, "ωB97M-V in C-PCM": 171.4}], "agreement": {"margin": 4.0, "all methods": {"on_each_member's_sign": {"agree": 4, "disagree": 0}, "on_each_pair's_order": {"agree": 0, "disagree": 2, "too_close_to_tell": 4}}, "PBE0-D3(BJ) against ωB97M-V": {"on_each_member's_sign": {"agree": 4, "disagree": 0}, "on_each_pair's_order": {"agree": 0, "disagree": 0, "too_close_to_tell": 6}, "mean_difference": -20.1, "mean_absolute_difference_as_percent_of_the_mean_size": 11.3, "mean_absolute_difference_in_changes_between_members_as_percent_of_their_mean_size": 59.3}, "r²SCAN-D4 against ωB97M-V": {"on_each_member's_sign": {"agree": 4, "disagree": 0}, "on_each_pair's_order": {"agree": 1, "disagree": 0, "too_close_to_tell": 5}, "mean_difference": -61.4, "mean_absolute_difference_as_percent_of_the_mean_size": 34.4, "mean_absolute_difference_in_changes_between_members_as_percent_of_their_mean_size": 80.3}, "LC-ωPBE-D3(BJ) against ωB97M-V": {"on_each_member's_sign": {"agree": 4, "disagree": 0}, "on_each_pair's_order": {"agree": 3, "disagree": 0, "too_close_to_tell": 3}, "mean_difference": 25.5, "mean_absolute_difference_as_percent_of_the_mean_size": 14.3, "mean_absolute_difference_in_changes_between_members_as_percent_of_their_mean_size": 92.2}, "ωB97M-V in C-PCM against ωB97M-V": {"on_each_member's_sign": {"agree": 4, "disagree": 0}, "on_each_pair's_order": {"agree": 0, "disagree": 2, "too_close_to_tell": 4}, "mean_difference": -8.58, "mean_absolute_difference_as_percent_of_the_mean_size": 4.8, "mean_absolute_difference_in_changes_between_members_as_percent_of_their_mean_size": 149.5}}}]}